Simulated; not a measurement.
{"material": "R-3m AgScO₂(01-12) on 4H SiC(10-10)", "family": "junctions of semiconductors and insulators", "design": {"substrate": "SiC 4H", "film": "AgScO2", "fit": 1}, "method": "One abrupt interface between two stoichiometric slabs in vacuum, at 0 K, with the film strained to the substrate. Indices are on the axes of each space group's standard setting. Each crystal was relaxed beforehand in r²SCAN+rVV10 in VASP. The learned potential PET-MAD ranked its faces and endings, and with D3 chose the arrangement, and but for magnetic metals and some other magnets set the film's thinning and inner displacements and each slab's far face, which DFT holds as they are. r²SCAN+rVV10 in our DFT code (PAW, 480 eV, dipole correction) relaxed up to 6 Å on each side of the interface, and the same atoms of each slab alone, for up to three pairs of endings. The values are those of the pair with the highest work of separation less the cost of its two cuts, which is the potential's less what the bare slabs gain in DFT. Band edges are those of the unstrained bulk crystals in HSE06, plus any spin–orbit shift from r²SCAN in VASP, lined up by the atoms' potentials in each slab's middle, and followed to the interface along any field there.", "check_against_measurements": {"summary": "The valence offsets were compared with published measurements on 103 pairs, whatever face was measured, and the conduction offsets on 40, many of them derived from measured gaps. They were 0.91 and 0.93 eV off (root mean square). Half of the valence offsets were within 0.38 eV, but 19 missed by over 1 eV, and the worst by 3.9 eV. Sorted afterwards, those with a face that is said to be made neutral by a partly filled plane, or with a warning of a field, did no better than predicting no change, and those with a gap of over 6 eV were about 1.2 eV off. The work and the dipole are unchecked. About a fifth of the library was added after this comparison: most of its magnets, ordered alloys and semimetals, every crystal of over 24 atoms, and those with Pr, Nd or a noble gas.", "properties": {"valence offset": {"bar": "missed, with a mean error in a change of 0.92 eV, against a bar of 0.35 and 1.76 for predicting no change", "least_change_taken_as_resolved": "0.95 eV"}, "conduction offset": {"bar": "missed, with a mean error in a change of 0.70 eV, against a bar of 0.35 and 1.42 for predicting no change", "least_change_taken_as_resolved": "0.95 eV"}}}, "known_limit": "Our DFT code often warns that a k-mesh, which is shifted off Γ, lacks the crystal's symmetry. For 107 bulk crystals with that warning, the HSE06 gaps were within 0.1 eV of VASP's. Its effect on the slabs is untested.", "warnings": ["Nothing tests how far the two crystals would react in time, or whether this interface could be grown. Other faces, endings or oxygen contents can give very different values."], "caution": "Some of these results are doubtful; see the notes after them.", "substrate": {"formula": "SiC", "space_group": "P6_3mc (4H)", "lattice_lengths_A": [3.074, 3.074, 10.063], "face": "(10-10)", "cells_in_the_ending": 1, "outer_planes_before_relaxing": "SiC, Si₂C₂ at 0.9 Å, SiC at 1.8 Å, SiC at 2.7 Å", "on_the_relaxed_bare_face": "each element's outermost atom lies at a depth of 0.0 Å for C and 0.1 Å for Si", "hse06_gap_eV": 3.14, "r2scan_rvv10_gap_without_spin_orbit_coupling_eV": 2.57, "spin_orbit_coupling_included": false, "bare_ionisation_energy_eV": 6.4, "bare_electron_affinity_eV": 3.25}, "film": {"formula": "AgScO2", "space_group": "R-3m", "lattice_lengths_A": [3.199, 3.199, 18.572], "face": "(01-12)", "cells_in_the_ending": 1, "outer_planes_before_relaxing": "O, AgSc at 0.6 Å, O at 1.2 Å, O at 2.7 Å", "on_the_relaxed_bare_face": "each element's outermost atom lies at a depth of 0.0 Å for O, 0.7 Å for Sc and 0.7 Å for Ag", "note": "The lattice lengths are the unstrained crystal's, and the bare levels the strained film's.", "hse06_gap_eV": 3.52, "r2scan_rvv10_gap_without_spin_orbit_coupling_eV": 2.52, "spin_orbit_coupling_included": true, "bare_ionisation_energy_eV": 6.25, "bare_electron_affinity_eV": 2.73}, "fit": "3 cells of AgScO₂(01-12) on 2 of SiC(10-10), with [01-1-1] along [1-210], in 61.9 Å² and 196 atoms; the film is strained by +4.8% and −4.8% in the plane and +0.5% along its normal", "values": {"valence_offset_eV": -1.19, "conduction_offset_eV": -0.81, "work_of_separation_J_per_m2": 2.28, "shortest_distance_across_A": 1.48, "interface_dipole_eV": -1.33, "alignment": "staggered (type II), with the lower conduction edge in AgScO₂ and the higher valence edge in SiC"}, "standard_errors": {}, "definitions": {"valence_offset_eV": "The film's valence edge less the substrate's.", "conduction_offset_eV": "The film's conduction edge less the substrate's.", "work_of_separation_J_per_m2": "The energy to part the interface into two relaxed slabs, with the film still strained.", "shortest_distance_across_A": "The shortest distance between an atom of the substrate and one of the film.", "interface_dipole_eV": "How far joining raises the film's levels against the substrate's, from where a common vacuum level puts them."}, "search": ["the learned potential PET-MAD, with D3's dispersion, relaxed 32 placings, and has a work of separation of 2.46 J/m² for this one", "SiC ends, before relaxing and in one cell of its face, in SiC, Si₂C₂ at 0.9 Å, SiC at 1.8 Å, SiC at 2.7 Å", "AgScO₂ ends, before relaxing and in one cell of its face, in O, AgSc at 0.6 Å, O at 1.2 Å, O at 2.7 Å"], "other_endings": [], "bonding": "shortest distance across 1.48 Å (O–C, the film's atom first); contacts within 1.17 times their covalent radii and 0.7 Å of both atoms' shortest: O–C 1.6 per nm² at 1.48 Å, O–Si 3.2 per nm² at 1.65 Å, Ag–C 1.6 per nm² at 2.25 Å, Ag–Si 3.2 per nm² at 2.40–2.77 Å, Sc–C 3.2 per nm² at 2.54–2.58 Å, Sc–Si 3.2 per nm² at 3.11–3.22 Å", "structure": {"cell_A": [[6.148, 0.0, 0.0], [0.0, 10.063, 0.0], [0.0, 0.0, 50.4]], "symbols": "Si C Si Si C C Si C Si C Si Si C C Si C Si C Si Si C C Si C Si C Si Si C C Si C Si C Si Si C C Si C Si C Si Si C C Si C Si C Si Si C C Si C Si C Si Si C C Si C Si C Si Si C C Si C Si C Si Si C C Si C Si C Si Si C C Si C Si C Si Si C C Si C Si C Si Si C C Si C Si C Si Si C C Si C O Ag Sc O O Ag Sc O O Ag Sc O O Ag Sc O O Ag Sc O O Ag Sc O O Ag Sc O O Ag Sc O O Ag Sc O O Ag Sc O O Ag Sc O O Ag Sc O O Ag Sc O O Ag Sc O O Ag Sc O O Ag Sc O O Ag Sc O O Ag Sc O O Ag Sc O O Ag Sc O O Ag Sc O", "substrate_atoms": 112, "positions_from_the_learned_potential_A": [[1.54, 2.4, 7.14], [1.54, 0.69, 7.08], [3.07, 9.98, 7.69], [3.07, 5.07, 8.0], [3.07, 8.19, 7.93], [3.07, 3.26, 7.7], [1.54, 7.62, 8.66], [1.54, 5.69, 8.73], [0.0, 2.47, 9.64], [6.15, 0.63, 9.61], [1.54, 0.0, 10.48], [1.54, 5.05, 10.54], [1.54, 8.18, 10.51], [1.54, 3.17, 10.47], [3.07, 7.58, 11.38], [3.07, 5.66, 11.38], [1.54, 2.52, 12.27], [1.54, 0.62, 12.27], [3.07, 0.0, 13.16], [3.07, 5.03, 13.16], [3.07, 8.18, 13.16], [3.07, 3.15, 13.16], [1.54, 7.55, 14.05], [1.54, 5.66, 14.05], [0.0, 2.52, 14.93], [0.0, 0.62, 14.93], [1.54, 0.0, 15.82], [1.54, 5.03, 15.82], [1.54, 8.18, 15.82], [1.54, 3.15, 15.82], [3.07, 7.55, 16.71], [3.07, 5.66, 16.71], [1.54, 2.52, 17.6], [1.54, 0.62, 17.6], [3.07, 0.0, 18.48], [3.07, 5.03, 18.48], [3.07, 8.18, 18.48], [3.07, 3.15, 18.48], [1.54, 7.55, 19.37], [1.54, 5.66, 19.37], [0.0, 2.53, 20.28], [0.0, 0.63, 20.26], [1.55, 0.04, 21.14], [1.54, 5.01, 21.14], [1.53, 8.2, 21.13], [1.54, 3.14, 21.18], [3.05, 7.54, 21.97], [3.08, 5.67, 22.01], [1.53, 2.55, 23.04], [1.56, 0.64, 22.91], [0.04, 0.06, 23.78], [6.14, 4.93, 23.77], [6.14, 8.22, 23.77], [6.15, 3.11, 23.91], [1.5, 7.47, 24.57], [1.53, 5.6, 24.59], [4.61, 2.4, 7.14], [4.61, 0.69, 7.08], [6.15, 9.98, 7.69], [6.15, 5.07, 8.0], [6.15, 8.19, 7.93], [6.15, 3.26, 7.7], [4.61, 7.62, 8.66], [4.61, 5.69, 8.73], [3.07, 2.47, 9.64], [3.07, 0.63, 9.61], [4.61, 0.0, 10.48], [4.61, 5.05, 10.54], [4.61, 8.18, 10.51], [4.61, 3.17, 10.47], [6.15, 7.58, 11.38], [6.15, 5.66, 11.38], [4.61, 2.52, 12.27], [4.61, 0.62, 12.27], [6.15, 0.0, 13.16], [6.15, 5.03, 13.16], [6.15, 8.18, 13.16], [6.15, 3.15, 13.16], [4.61, 7.55, 14.05], [4.61, 5.66, 14.05], [3.07, 2.52, 14.93], [3.07, 0.62, 14.93], [4.61, 0.0, 15.82], [4.61, 5.03, 15.82], [4.61, 8.18, 15.82], [4.61, 3.15, 15.82], [6.15, 7.55, 16.71], [6.15, 5.66, 16.71], [4.61, 2.52, 17.6], [4.61, 0.62, 17.6], [6.15, 0.0, 18.48], [6.15, 5.03, 18.48], [6.15, 8.18, 18.48], [6.15, 3.15, 18.48], [4.61, 7.55, 19.37], [4.61, 5.66, 19.37], [3.08, 2.53, 20.28], [3.08, 0.63, 20.26], [4.62, 0.03, 21.15], [4.62, 5.02, 21.14], [4.6, 8.19, 21.14], [4.62, 3.14, 21.17], [6.14, 7.54, 21.97], [0.01, 5.66, 22.01], [4.64, 2.54, 23.02], [4.63, 0.63, 22.95], [3.07, 0.03, 23.83], [3.12, 4.99, 23.79], [3.03, 8.19, 23.78], [3.09, 3.16, 23.81], [4.59, 7.41, 24.3], [4.65, 5.7, 24.64], [1.32, 0.84, 43.32], [5.56, 0.84, 42.63], [2.26, 9.23, 42.66], [3.58, 0.84, 42.07], [1.9, 9.22, 40.68], [6.12, 9.22, 40.01], [3.09, 0.84, 40.06], [4.19, 9.22, 39.38], [2.49, 0.83, 38.0], [0.58, 0.85, 37.38], [3.65, 9.23, 37.39], [4.81, 0.87, 36.77], [3.24, 9.21, 35.34], [1.33, 9.23, 34.71], [4.41, 0.85, 34.72], [5.56, 9.25, 34.1], [4.0, 7.54, 32.67], [2.08, 0.85, 32.05], [5.16, 9.23, 32.05], [0.17, 0.87, 31.43], [4.67, 9.25, 30.02], [2.69, 9.32, 29.49], [5.82, 0.91, 29.42], [0.79, 9.29, 28.69], [5.12, 7.6, 27.46], [3.12, 7.78, 27.08], [6.09, 9.28, 26.9], [0.19, 0.53, 25.35], [1.32, 4.19, 43.32], [5.56, 4.19, 42.63], [2.26, 2.52, 42.66], [3.58, 4.19, 42.07], [1.9, 2.51, 40.68], [6.12, 2.51, 40.01], [3.09, 4.19, 40.06], [4.19, 2.51, 39.38], [2.49, 4.18, 38.0], [0.58, 4.2, 37.38], [3.65, 2.52, 37.39], [4.81, 4.22, 36.77], [3.24, 2.51, 35.34], [1.33, 2.53, 34.71], [4.41, 4.2, 34.72], [5.56, 2.54, 34.1], [4.0, 0.83, 32.67], [2.08, 4.2, 32.05], [5.16, 2.52, 32.05], [0.17, 4.22, 31.43], [4.66, 2.55, 30.01], [2.74, 2.53, 29.23], [5.81, 4.17, 29.36], [0.83, 2.5, 28.45], [5.06, 0.93, 27.52], [3.35, 0.6, 26.15], [6.1, 2.43, 26.51], [1.53, 5.05, 25.97], [1.32, 7.55, 43.32], [5.56, 7.55, 42.63], [2.26, 5.87, 42.66], [3.58, 7.54, 42.07], [1.9, 5.87, 40.68], [6.12, 5.87, 40.01], [3.09, 7.55, 40.06], [4.19, 5.87, 39.38], [2.49, 7.54, 38.0], [0.58, 7.56, 37.38], [3.65, 5.88, 37.39], [4.81, 7.57, 36.77], [3.24, 5.86, 35.34], [1.33, 5.88, 34.71], [4.41, 7.56, 34.72], [5.56, 5.9, 34.1], [4.0, 4.18, 32.67], [2.08, 7.56, 32.05], [5.16, 5.88, 32.05], [0.17, 7.57, 31.43], [4.63, 5.86, 30.0], [2.67, 5.85, 29.37], [5.8, 7.53, 29.46], [0.72, 5.87, 28.65], [5.17, 4.07, 27.3], [3.27, 3.39, 26.05], [6.02, 5.83, 26.76], [1.25, 7.84, 26.15]], "relaxed_positions_A": [[1.54, 2.4, 7.14], [1.54, 0.69, 7.08], [3.07, 9.98, 7.69], [3.07, 5.07, 8.0], [3.07, 8.19, 7.93], [3.07, 3.26, 7.7], [1.54, 7.62, 8.66], [1.54, 5.69, 8.73], [0.0, 2.47, 9.64], [6.15, 0.63, 9.61], [1.54, 0.0, 10.48], [1.54, 5.05, 10.54], [1.54, 8.18, 10.51], [1.54, 3.17, 10.47], [3.07, 7.58, 11.38], [3.07, 5.66, 11.38], [1.54, 2.52, 12.27], [1.54, 0.62, 12.27], [3.07, 0.0, 13.16], [3.07, 5.03, 13.16], [3.07, 8.18, 13.16], [3.07, 3.15, 13.16], [1.54, 7.55, 14.05], [1.54, 5.66, 14.05], [0.0, 2.52, 14.93], [0.0, 0.62, 14.93], [1.54, 0.0, 15.82], [1.54, 5.03, 15.82], [1.54, 8.18, 15.82], [1.54, 3.15, 15.82], [3.07, 7.55, 16.71], [3.07, 5.66, 16.71], [1.54, 2.52, 17.6], [1.54, 0.62, 17.6], [3.07, 0.0, 18.48], [3.07, 5.03, 18.48], [3.07, 8.18, 18.48], [3.07, 3.15, 18.48], [1.54, 7.55, 19.37], [1.54, 5.66, 19.37], [0.0, 2.52, 20.28], [0.0, 0.63, 20.27], [1.55, 0.03, 21.15], [1.54, 5.01, 21.14], [1.52, 8.2, 21.14], [1.54, 3.14, 21.18], [3.05, 7.53, 21.97], [3.07, 5.66, 22.01], [1.53, 2.54, 23.03], [1.57, 0.64, 22.92], [0.04, 0.07, 23.77], [6.13, 4.94, 23.78], [6.14, 8.23, 23.78], [6.15, 3.12, 23.92], [1.5, 7.47, 24.59], [1.53, 5.59, 24.63], [4.61, 2.4, 7.14], [4.61, 0.69, 7.08], [6.15, 9.98, 7.69], [6.15, 5.07, 8.0], [6.15, 8.19, 7.93], [6.15, 3.26, 7.7], [4.61, 7.62, 8.66], [4.61, 5.69, 8.73], [3.07, 2.47, 9.64], [3.07, 0.63, 9.61], [4.61, 0.0, 10.48], [4.61, 5.05, 10.54], [4.61, 8.18, 10.51], [4.61, 3.17, 10.47], [6.15, 7.58, 11.38], [6.15, 5.66, 11.38], [4.61, 2.52, 12.27], [4.61, 0.62, 12.27], [6.15, 0.0, 13.16], [6.15, 5.03, 13.16], [6.15, 8.18, 13.16], [6.15, 3.15, 13.16], [4.61, 7.55, 14.05], [4.61, 5.66, 14.05], [3.07, 2.52, 14.93], [3.07, 0.62, 14.93], [4.61, 0.0, 15.82], [4.61, 5.03, 15.82], [4.61, 8.18, 15.82], [4.61, 3.15, 15.82], [6.15, 7.55, 16.71], [6.15, 5.66, 16.71], [4.61, 2.52, 17.6], [4.61, 0.62, 17.6], [6.15, 0.0, 18.48], [6.15, 5.03, 18.48], [6.15, 8.18, 18.48], [6.15, 3.15, 18.48], [4.61, 7.55, 19.37], [4.61, 5.66, 19.37], [3.08, 2.53, 20.28], [3.08, 0.63, 20.26], [4.61, 0.02, 21.16], [4.61, 5.01, 21.14], [4.6, 8.19, 21.14], [4.62, 3.14, 21.18], [6.14, 7.54, 21.98], [0.01, 5.66, 22.01], [4.64, 2.53, 23.03], [4.62, 0.62, 22.95], [3.07, 0.01, 23.85], [3.11, 5.0, 23.8], [3.01, 8.18, 23.77], [3.09, 3.17, 23.83], [4.58, 7.43, 24.33], [4.65, 5.71, 24.63], [1.44, 0.9, 43.32], [5.67, 0.91, 42.62], [2.38, 9.29, 42.65], [3.7, 0.9, 42.07], [2.01, 9.29, 40.68], [6.24, 9.29, 40.0], [3.21, 0.9, 40.06], [4.31, 9.29, 39.38], [2.61, 0.89, 38.0], [0.69, 0.91, 37.38], [3.77, 9.3, 37.38], [4.92, 0.93, 36.76], [3.36, 9.28, 35.33], [1.45, 9.3, 34.71], [4.52, 0.91, 34.71], [5.68, 9.32, 34.09], [4.11, 7.6, 32.66], [2.2, 0.91, 32.04], [5.28, 9.3, 32.04], [0.28, 0.93, 31.43], [4.73, 9.33, 30.05], [2.76, 9.42, 29.47], [5.92, 0.99, 29.39], [0.84, 9.34, 28.7], [5.15, 7.64, 27.51], [3.15, 7.97, 27.06], [6.11, 9.33, 26.87], [0.18, 0.57, 25.34], [1.44, 4.26, 43.32], [5.67, 4.26, 42.62], [2.38, 2.58, 42.65], [3.7, 4.25, 42.07], [2.01, 2.58, 40.68], [6.24, 2.58, 40.0], [3.21, 4.26, 40.06], [4.31, 2.58, 39.38], [2.61, 4.25, 38.0], [0.69, 4.27, 37.38], [3.77, 2.59, 37.38], [4.92, 4.28, 36.76], [3.36, 2.57, 35.33], [1.45, 2.59, 34.71], [4.52, 4.27, 34.71], [5.68, 2.61, 34.09], [4.11, 0.89, 32.66], [2.2, 4.27, 32.04], [5.28, 2.59, 32.04], [0.28, 4.28, 31.43], [4.74, 2.62, 30.03], [2.84, 2.6, 29.18], [5.89, 4.22, 29.32], [0.91, 2.59, 28.47], [5.16, 1.03, 27.53], [3.46, 0.65, 26.13], [6.17, 2.52, 26.43], [1.52, 5.01, 25.99], [1.44, 7.61, 43.32], [5.67, 7.61, 42.62], [2.38, 5.94, 42.65], [3.7, 7.61, 42.07], [2.01, 5.93, 40.68], [6.24, 5.93, 40.0], [3.21, 7.61, 40.06], [4.31, 5.93, 39.38], [2.61, 7.6, 38.0], [0.69, 7.62, 37.38], [3.77, 5.94, 37.38], [4.92, 7.64, 36.76], [3.36, 5.92, 35.33], [1.45, 5.94, 34.71], [4.52, 7.62, 34.71], [5.68, 5.96, 34.09], [4.11, 4.25, 32.66], [2.2, 7.62, 32.04], [5.28, 5.94, 32.04], [0.28, 7.64, 31.43], [4.69, 5.92, 30.04], [2.74, 5.92, 29.34], [5.85, 7.6, 29.44], [0.78, 5.93, 28.66], [5.2, 4.13, 27.33], [3.36, 3.41, 26.05], [6.05, 5.9, 26.74], [1.23, 7.81, 26.18]], "largest_force_eV_per_A": 0.067}, "notes_on_the_results": {"warnings": ["Alone, the slab of SiC has states deep in its gap, as a face that isn't fully reconstructed does. Its bare levels, the dipole and the work may therefore be far from a real surface's, and so may the line-up where the crystals hardly bond.", "The joined cell has rearranged, moving an atom of O in AgScO₂ by 1.8 Å, and another search could end elsewhere.", "The crystals have begun to react or mix, and the values include that. These atoms have lost at least half of their shortest bonds to their own crystal, and are bonded to the other: 1 Ag of AgScO₂ (from O to Si)."]}, "run_times": ["structure search with the learned potential PET-MAD and D3 (196 atoms): 544 s on 16 vCPUs (AMD EPYC).", "r²SCAN+rVV10 potentials and edges of a bulk crystal in our DFT code, 2 runs (4 to 8 atoms): 5 to 9 s each on 16 vCPUs (AMD EPYC).", "HSE06 band edges of a bulk crystal in our DFT code, 2 runs (4 to 8 atoms): 6 to 9 s each on 16 vCPUs (AMD EPYC).", "r²SCAN+rVV10 relaxation of a slab in our DFT code, 3 runs (84 to 196 atoms): 81 to 2,215 s each on 16 vCPUs (Intel Xeon).", "r²SCAN+rVV10 single point of a slab in our DFT code, 3 runs (84 to 196 atoms): 28 to 236 s each on 16 vCPUs (Intel Xeon)."]}